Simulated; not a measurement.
{"capacitor": "A film of polar (Pca2₁) Hf₀.₅Zr₀.₅O₂ (111), 6 cation planes thick, at the polar bulk's lattice, between Ru(0001) electrodes, polarised upwards, with one added O atom just above cation plane 4 (by its place in the cubic fluorite)", "model": "It's a periodic stack at 0 K, which starts as one domain with abrupt, coherent interfaces, though the search may move their outermost anions. One slab of the electrode joins the film's top to the next image's bottom, which shorts the capacitor. The cell's area is 45.3 Å², each plane has 4 of the film's cations, and the electrodes are strained onto it. The alloy is one ordered arrangement, with the same composition in every layer, so its gap can differ from a random alloy's. Unless a change is named, the film starts stoichiometric, with each face ending in a whole plane of O, one for each outermost cation. Its polar axis is at about 55° to its normal. Polarisation is counted from the cubic fluorite's, with every O kept between its two planes of cations.", "method": "Plane-wave PAW DFT in VASP 6.6.1 at 520 eV, with 4 irreducible k-points, Gaussian smearing of 0.15 eV and no spin. For each face the learned potential PET-MAD proposed structures, from a basin-hopping search of the registry and the outermost atoms' places, at one orientation of the electrode. Where it found several low ones, they were ranked by three DFT steps each, in a film of 4 cation planes whose middle was held as in the bulk. The whole stack's atoms and its third cell vector were then relaxed in r²SCAN+rVV10, with PET-MAD proposing the steps. Every other method is a single point on that structure. In that relaxed stack PET-MAD tried 24 places for the atom. PET-MAD can miss a charged form or a better site, so a last start was copied from the ion that DFT found in another of our calculations. After three DFT steps the potential's best starts, and then that one, had 0.22 eV and 0.00 eV over the one that was relaxed in r²SCAN+rVV10, as a neutral cell. The defect repeats every 45 Å² (2.2×10¹⁴ cm⁻²), with its nearest image 7.1 Å away. A defect can trade electrons with the electrodes, and a charged one is then a sheet of charge, which can cost more than a dilute one would. The O comes from O₂ at 0 K, with no zero-point energy or correction of the molecule's binding. Where atoms took each other's sites, the defect is given where it ended. The bands' shifts are those of the electrostatic potential at the cations. A barrier is the distance from the Fermi level to the film's band edge, extrapolated to its outermost cations along the straight line of the electrostatic potential at its middle's atoms, whose slope is the field. In a polar (001) fluorite that line is fitted with a tail from each face, which falls to 31% a plane, so its field is the one that the middle would have without the faces' distortions. r²SCAN+rVV10's edges are those of a crystal that repeats the film's middle, on a Γ-centred mesh and without spin–orbit coupling. A layer's offset is null where it lacks a fifth or more of the bulk's anions.", "known_errors": "These energies have no measured values to be checked against. Faces of nearly the same energy can have very different barriers, and the search can miss a lower one. Between HfO₂, Hf₀.₅Zr₀.₅O₂ and ZrO₂ on one electrode, beyond the usual shift between those films, 30% of the barriers differed by over 0.25 eV (14% of their mean), and the worst by 2.5 eV, which can reverse the change on switching. So such a difference may come from the face that was found, and not from the film or electrode.", "numerical_checks": "The relaxation took 9 DFT points, and left a largest force of 0.025 eV/Å. A single point with spin ended with no moment over 0.05 µB.", "doubts": ["Some of these results are doubtful; see the notes after them."], "the_film's_bulk": {"lattice": "stress-free", "atoms_in_its_cell": 12, "that_cell's_r²SCAN+rVV10_edges_A": [5.245, 5.035, 5.057], "angles_deg": [90.0, 90.0, 90.0], "gaps_eV": {"r²SCAN+rVV10": 4.59, "PBEsol": 4.03, "LDA": 3.97, "RPBE": 4.14, "TASK": 5.33, "HSE06": 5.75}, "the_polar_phase's_r²SCAN+rVV10_polarisation_across_the_film_uC_per_cm2": 31.9, "its_PBEsol_optical_permittivity": 5.31}, "the_electrodes": {"crystal": "hcp Ru", "face": "Ru(0001)", "r²SCAN+rVV10_bulk_a_b_c_A": [2.699, 2.699, 4.255], "principal_strains_to_fit_the_film_percent": [2.6, -0.1], "atomic_planes": 6, "atoms_in_its_first_plane": {"Ru": 7}}, "without_the_defect": {"outcome": "It stays polar, with 109% of the bulk's polarisation across its middle.", "r²SCAN+rVV10_barriers_at_the_bottom_and_top_eV": {"for_electrons": [1.82, 2.02], "for_holes": [2.77, 2.56]}, "r²SCAN+rVV10_upward_field_MV_per_cm": 1.4}, "r²SCAN+rVV10_surroundings": {"the_moved_or_added_atom": {"height_above_the_bottom_cation_plane_A": 9.97, "Bader_charge_e": -1.31}, "electrons_that_the_electrode's_own_atoms_gain_at_the_bottom_and_top_by_Bader": [-0.65, -0.12], "cation_planes_from_the_bottom": {"height_A": [0.0, 2.88, 5.79, 8.74, 11.7, 14.65], "cations'_offset_above_their_layer's_anions_A": [0.37, 0.44, 0.51, 0.52, 0.21, 0.17], "that_offset_in_the_bulk_A": [0.17, 0.17, 0.17, 0.17, 0.17, 0.17], "states_at_the_Fermi_level_per_eV_and_cation": [0.03, 0.0012, 8.1e-05, 0.00021, 0.0043, 0.1], "cations'_mean_Bader_charge_e": [2.61, 2.67, 2.67, 2.67, 2.66, 2.54], "that_offset_without_the_defect_A": [0.16, 0.19, 0.18, 0.18, 0.18, 0.23], "the_defect's_shift_of_the_bands_against_the_Fermi_level_eV": [0.33, 0.65, 0.6, 0.35, 0.2, 0.03]}}, "r²SCAN+rVV10_structure": {"formula": "O49Hf12Zr12Ru42", "cell_A": [[-3.486, 6.227, 0.0], [-7.27, 0.0, 0.0], [1.794, 1.101, 30.931]], "only_these_atoms_are_printed": "those within 4.5 Å of the defect", "atoms_x_y_z_A": "Zr -3.30 4.34 5.73; O -6.60 0.17 6.46; O -5.14 3.41 6.66; O -1.46 0.40 7.81; O -2.95 4.28 7.89; O -5.02 1.40 8.24; Hf -6.76 0.16 8.57; Zr -3.29 0.15 8.69; Zr -4.63 3.44 8.79; Hf -8.44 3.41 8.91; O -6.47 4.31 8.98; O -2.89 2.18 9.39; O -8.64 5.39 9.58; O -7.22 1.83 9.70; O -4.08 5.36 9.97; O -4.78 3.19 10.94; O -3.03 0.05 10.97; O -8.74 3.29 11.16; Hf -3.11 2.01 11.52; Zr -6.78 2.21 11.67; O -5.30 0.92 11.74; Hf -4.86 5.19 11.79; Zr -8.35 5.22 11.82; O -6.59 4.13 12.39; O -1.18 1.05 12.43; O -2.98 4.92 12.64; O -5.04 5.31 14.11"}, "notes_on_the_results": {"doubts": ["Atoms near the defect ended up to 1.5 Å from their sites, so the energy includes their moving, and it may be spread over several sites.", "Atoms of the film over 6 Å from the defect moved by up to 1.3 Å, so the energy includes a change in the film itself.", "At one face or both, the electrode's atoms moved by a median of up to 0.4 Å against the film, so the energy includes its sliding or rearranging."]}, "run_times": ["r²SCAN+rVV10 relaxation of the film's bulk crystal in VASP (12 atoms): 830 s on 32 vCPUs (AMD EPYC).", "r²SCAN+rVV10, PBEsol, LDA, RPBE, TASK band edges of the film's bulk crystal in VASP (12 atoms): 117 s on 32 vCPUs (AMD EPYC).", "HSE06 band edges of the film's bulk crystal in VASP (12 atoms): 3,415 s on 32 vCPUs (AMD EPYC).", "r²SCAN+rVV10 Berry phases and PBEsol optical permittivity of the film's bulk crystal in VASP (12 atoms): 938 s on 32 vCPUs (AMD EPYC).", "r²SCAN+rVV10 relaxation of an electrode's bulk crystal in VASP (2 atoms): 217 s on 16 vCPUs (AMD EPYC).", "r²SCAN+rVV10 relaxation and single points of a molecule in VASP (2 atoms): 313 s on 16 vCPUs (AMD EPYC).", "search for an interface's structure with the learned potential PET-MAD, 2 runs (78 atoms): 348 to 415 s each on 32 vCPUs (AMD EPYC).", "first relaxation of a capacitor with the learned potential PET-MAD, 5 runs (90 to 114 atoms): 17 to 27 s each on 8 vCPUs (AMD EPYC, Intel Xeon).", "r²SCAN+rVV10 relaxation of a capacitor in VASP, with steps from PET-MAD, 8 runs (90 to 115 atoms): 1,007 to 5,172 s each on 32 vCPUs (AMD EPYC, Intel Xeon).", "search for a defect's site with the learned potential PET-MAD (114 atoms): 86 s on 32 vCPUs (Intel Xeon).", "r²SCAN+rVV10 single point of a capacitor in VASP, with Bader charges by critic2, 2 runs (114 to 115 atoms): 701 to 1,014 s each on 32 vCPUs (Intel Xeon).", "PBEsol, LDA, RPBE single points of a capacitor in VASP, 2 runs (114 to 115 atoms): 815 to 923 s each on 32 vCPUs (AMD EPYC, Intel Xeon).", "PBEsol single point of a capacitor in VASP, 2 runs (114 to 115 atoms): 978 to 1,480 s each on 32 vCPUs (AMD EPYC, Intel Xeon).", "r²SCAN+rVV10 single point of a capacitor with spin in VASP, 2 runs (114 to 115 atoms): 1,820 to 2,093 s each on 32 vCPUs (Intel Xeon).", "TASK single point of a capacitor in VASP (114 atoms): 727 s on 32 vCPUs (Intel Xeon).", "r²SCAN+rVV10 band edges and Berry phase of a crystal that repeats the film's middle in VASP (12 atoms): 73 s on 32 vCPUs (AMD EPYC)."]}